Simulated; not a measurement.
{"reaction": "VCl4 + N2H4 → V(NH2NH)Cl3 + HCl", "what": "Protolysis in the gas: the NH2NH of N2H4 takes the place of Cl on V, and that leaves with its H.", "about": "One reaction of two uncharged molecules in the gas. The first is a precursor for atomic layer or chemical vapour deposition, a fragment of one or the product of its earlier exchanges, and the other a co-reactant, etchant, by-product or radical that it may meet. Such reactions run where doses overlap, and are only analogues of those on a surface. The reaction was listed by rule, so the same pair may react faster in another way, and its molecules may never have been made. Each is taken as a monomer, though some, such as BH3 and many of Al's, dimerise. Formulas show which atoms are joined, and no multiple bonds.", "method": {"program": "PySCF 2.15.1, in Gaussian basis sets with density fitting. Elements beyond Kr have scalar-relativistic core potentials, and lighter ones no relativity.", "search": "The learned potential OrbMol-v2 searched each molecule's shapes, conformers and spins. It sought the path from random guesses with the bonds half made, and by drawing the free molecules together, and followed each saddle down on both sides. Isomers of one complex are taken to interconvert freely.", "structures": "The lowest few forms of each molecule and the lowest path's saddles were relaxed in ωB97X-D3(BJ), in def2-TZVP with def2-SVP on C and H. So were that path's intermediates, and the reactants' complex and the deepest one where the potential binds them by over 34 kJ/mol, in one whole spin. That functional also gave the harmonic vibrations (by finite differences), the dipoles, the Mayer bond orders and the Hirshfeld charges, whose free atoms are spherical, spin-restricted Hartree–Fock ones.", "energies": "Single points on those structures in def2-TZVPD, with no counterpoise correction. ωB97M-V is the main method, and each molecule has the spin that is lowest in it. Open shells are unrestricted, and so is a singlet saddle, pair's complex or molecule with a partly filled d shell, where ωB97X-D3(BJ) finds that lower. Those states were tested for stability only in that functional, from which the others start. The d⁰ molecules of Cr, Ru and Os were tested too, unless a doubt says otherwise, but are taken as open shells only where all four functionals prefer that by 8 kJ/mol or more, since exact exchange favours it. Other singlet molecules are restricted and untested. r²SCAN has no exact exchange, and usually puts barriers too low. Spin–orbit coupling is left out, but for the levels of free O, OH and halogen atoms, which are from separate first-order PBE0 runs in our DFT code.", "CCSD(T)": "On restricted Hartree–Fock orbitals with a frozen core, in def2-TZVPP, plus MP2's change on going to def2-QZVPP. It isn't extrapolated to a complete basis. Transition metals' outer s and p shells, and the d shells of Ga to Br and In to I, are correlated in these valence bases with no counterpoise correction, which overbinds their saddles and complexes (by up to 26 kJ/mol, or 39%, in a few tests in MP2).", "thermal_terms": "Ideal gases at 1 bar, of rigid rotors with unscaled harmonic vibrations, each in one conformer. The entropy of modes under about 100 cm⁻¹ is damped by Grimme's formula. All the methods share these terms.", "rates": "Transition-state theory from the free reactants over each saddle, with Eckart's tunnelling. That is in series with their meeting, as hard spheres 5 Å across, and with the products' parting, by detailed balance with such a meeting (or for a single product, with its falling apart at kT/h). They're forward rates, in the limit of high pressure, with any complex in a steady state. An error of 10 kJ/mol changes one eightfold at 300 °C. The shared entropies' error can be tenfold too, and isn't in the spread."}, "known_errors": ["Against measurements on small molecules, ωB97M-V missed three of our five marks. Its reaction enthalpies are off by 7 kJ/mol on average (8%) in 27 cases with no transition metal, which passed, and by 20 (24%) in 14 with one, which missed. Its 16 rates of abstraction are off threefold on average, which passed. Its 12 other rates are off twentyfold, and their changes between like cases by 106%, which missed. The worst are its only two of transition metals: Ti(NMe2)4 with NH3 is ten million times too slow, for no known reason, and Fe(CO)4 with H2, which changes spin, 20,000 times too fast. Its 20 activation energies are off by 7 kJ/mol (42%), which missed. In that order CCSD(T), which lacks that Ti case, is off by 6%, 16%, elevenfold, eightfold and 21%. Four more cases have no calculated rate. Nearly all the rates are of silanes and germanes, and none is of Mo, W, Ru, Rh or Ir, nor of an exchange between centres, a silylation, an addition to an oxo or a transfer of O.", "In 47 random cases with a rate, most of them small, a separate search from other random starts gave one over ten times higher in 1 (2%), by 300,000 times, and over ten times lower in 2.", "DFT refines only the potential's lowest saddle for a stage, unless that fails. "], "molecules": {"VCl4": {"spin": "doublet", "reacting_bonds": ["V–Cl 2.12 Å, order 1.20"], "charges_e": ["V +0.34"], "dipole_D": 0.0, "symmetry_number": 12}, "N2H4": {"spin": "singlet", "reacting_bonds": ["H–N 1.02 Å, order 0.99"], "dipole_D": 2.04, "symmetry_number": 2}, "V(NH2NH)Cl3": {"spin": "doublet", "reacting_bonds": ["V–N 1.86 Å, order 1.05; summed over that group's 2 donor atoms, 1.60"], "charges_e": ["V +0.33"], "dipole_D": 5.94, "symmetry_number": 1}, "HCl": {"spin": "singlet", "reacting_bonds": ["H–Cl 1.28 Å, order 0.99"], "dipole_D": 1.26, "symmetry_number": 1}}, "reaction_enthalpy_at_298_K_kJ_mol": {"ωB97M-V": -34.2, "PW6B95-D3(BJ)": -25.6, "PBE0-D3(BJ)": -26.8, "r²SCAN-D4": -23.6, "CCSD(T)": -32.8, "range": "10.6 kJ/mol, 37% of their mean size", "signs": "agree"}, "of_which_zero_point_kJ_mol": -10.0, "reaction_entropy_at_298_K_J_mol_K": -8.3, "ωB97M-V_reaction_free_energy_at_1_bar_kJ_mol": {"100 °C": -31.3, "200 °C": -31.0, "300 °C": -30.9, "400 °C": -31.1}, "paths": [{"whole_spin": "doublet", "tries": 264, "path": "The lowest found. A lower one may exist.", "stages": [{"saddle_between": "the reactants' complex and the products' complex, by descents in DFT", "imaginary_mode_cm-1": "184i", "enthalpy_over_the_free_reactants_at_298_K_kJ_mol": {"ωB97M-V": -23.9, "PW6B95-D3(BJ)": -19.9, "PBE0-D3(BJ)": -34.0, "r²SCAN-D4": -35.2, "CCSD(T)": -22.7, "range": "15.3 kJ/mol, 56% of their mean size", "signs": "agree"}, "of_which_zero_point_kJ_mol": -1.5, "entropy_at_298_K_J_mol_K": -162.7, "parting": ["V–Cl 3.68 Å, order 0.06", "H–N 1.15 Å, order 0.61"], "forming": ["V–N 1.97 Å, order 0.74; summed over that group's 2 donor atoms, 1.36", "H–Cl 1.72 Å, order 0.43"], "other_bonds_between_the_two": ["Cl–H 2.20 Å, order 0.17"], "charge_on_the_first_reactants_atoms_e": -0.43, "spin_on_them": 1.01, "structure_Å": "V 0.00 0.00 0.00; Cl -0.69 0.96 1.78; Cl -0.47 -2.10 0.06; Cl 2.10 0.20 -0.35; Cl -0.73 3.18 -1.71; N -0.47 0.45 -1.86; H -0.45 -0.25 -2.60; H -0.31 1.56 -2.09; N -1.63 0.47 -1.09; H -1.95 1.46 -1.06; H -2.33 -0.23 -1.30"}], "lowest_complexes_found": [{"what": "the reactants' complex", "enthalpy_over_the_free_reactants_at_298_K_kJ_mol": {"ωB97M-V": -82.3, "PW6B95-D3(BJ)": -81.1, "PBE0-D3(BJ)": -84.5, "r²SCAN-D4": -85.8, "range": "4.7 kJ/mol, 6% of their mean size", "signs": "agree"}, "entropy_at_298_K_J_mol_K": -150.2, "parting": ["V–Cl 2.17 Å, order 1.07", "H–N 1.02 Å, order 0.98"], "forming": ["V–N 2.19 Å, order 0.51; summed over that group's 2 donor atoms, 0.54", "H–Cl 2.66 Å, order 0.03"], "charge_on_the_first_reactants_atoms_e": -0.25, "spin_on_them": 1.0}]}], "rates": {"°C": [100, 200, 300, 400], "log10_rate_constant_cm3_per_molecule_and_s": {"ωB97M-V": [-11.6, -12.2, -12.5, -12.8], "PW6B95-D3(BJ)": [-12.2, -12.6, -12.9, -13.1], "PBE0-D3(BJ)": [-10.3, -11.1, -11.6, -12.0], "r²SCAN-D4": [-10.1, -11.0, -11.5, -11.9], "CCSD(T)": [-11.8, -12.3, -12.6, -12.9], "range": [2.1, 1.6, 1.4, 1.2]}, "ωB97M-V_log10_chance_per_collision": [-2.3, -2.9, -3.3, -3.5], "ωB97M-V_limited_at_300_°C_by": "a saddle", "ωB97M-V_tunnelling_factor_at_the_highest_saddle": [1.0, 1.0, 1.0, 1.0]}, "doubts": ["Some of these results are doubtful; see the notes after them."], "notes_on_the_results": {"doubts": ["Its highest saddle lies below the free reactants in electronic energy, where transition-state theory overstates the rate. No barrier was sought on the way into the complex before it."]}, "run_times": ["search over shapes, conformers and spins, with the learned potential OrbMol-v2, 4 runs (2 to 9 atoms): 10 to 30 s each on 4 vCPUs (AMD EPYC).", "ωB97X-D3(BJ) relaxations and vibrations, and single points in four functionals, in PySCF (5 atoms): 1,473 s on 16 vCPUs (AMD EPYC).", "ωB97X-D3(BJ) relaxations and vibrations, and single points in four functionals, in PySCF, 2 runs (2 to 6 atoms): 8 to 35 s each on 4 vCPUs (AMD EPYC).", "ωB97X-D3(BJ) relaxations and vibrations, and single points in four functionals, in PySCF (9 atoms): 2,836 s on 8 vCPUs (AMD EPYC).", "search for a reaction's path, with the learned potential OrbMol-v2, 2 runs (11 atoms): 259 to 447 s each on 16 vCPUs (AMD EPYC).", "ωB97X-D3(BJ) saddle search and vibrations, and single points in four functionals, in PySCF, 2 runs (11 atoms): 4,999 to 5,518 s each on 8 vCPUs (AMD EPYC, Intel Xeon).", "ωB97X-D3(BJ) relaxation of a complex, its vibrations, and single points in four functionals, in PySCF, 2 runs (11 atoms): 2,111 to 4,078 s each on 8 vCPUs (AMD EPYC).", "CCSD(T) in a triple-zeta basis, and MP2 in that and a quadruple-zeta one, in PySCF, 2 runs (11 atoms): 12,738 to 13,776 s each on 32 vCPUs (AMD EPYC).", "CCSD(T) in a triple-zeta basis, and MP2 in that and a quadruple-zeta one, in PySCF, 2 runs (5 to 9 atoms): 1,259 to 9,010 s each on 16 vCPUs (AMD EPYC, Intel Xeon).", "CCSD(T) in a triple-zeta basis, and MP2 in that and a quadruple-zeta one, in PySCF, 2 runs (2 to 6 atoms): 4 to 22 s each on 4 vCPUs (AMD EPYC)."]}